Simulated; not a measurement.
{"material": "Fm-3m LiI(100) on P2₁3 RuSi(100)", "family": "junctions of semiconductors and insulators", "design": {"substrate": "RuSi", "film": "LiI", "fit": 1}, "method": "One abrupt interface between two stoichiometric slabs in vacuum, at 0 K, with the film strained to the substrate. Indices are on the axes of each space group's standard setting. Each crystal was relaxed beforehand in r²SCAN+rVV10 in VASP. The learned potential PET-MAD ranked its faces and endings, and with D3 chose the arrangement, and but for magnetic metals and some other magnets set the film's thinning and inner displacements and each slab's far face, which DFT holds as they are. r²SCAN+rVV10 in our DFT code (PAW, 480 eV, dipole correction) relaxed up to 6 Å on each side of the interface, and the same atoms of each slab alone, for up to three pairs of endings. The values are those of the pair with the highest work of separation less the cost of its two cuts, which is the potential's less what the bare slabs gain in DFT. Band edges are those of the unstrained bulk crystals in HSE06, plus any spin–orbit shift from r²SCAN in VASP, lined up by the atoms' potentials in each slab's middle, and followed to the interface along any field there.", "check_against_measurements": {"summary": "The valence offsets were compared with published measurements on 103 pairs, whatever face was measured, and the conduction offsets on 40, many of them derived from measured gaps. They were 0.91 and 0.93 eV off (root mean square). Half of the valence offsets were within 0.38 eV, but 19 missed by over 1 eV, and the worst by 3.9 eV. Sorted afterwards, those with a face that is said to be made neutral by a partly filled plane, or with a warning of a field, did no better than predicting no change, and those with a gap of over 6 eV were about 1.2 eV off. The work and the dipole are unchecked. About a fifth of the library was added after this comparison: most of its magnets, ordered alloys and semimetals, every crystal of over 24 atoms, and those with Pr, Nd or a noble gas.", "properties": {"valence offset": {"bar": "missed, with a mean error in a change of 0.92 eV, against a bar of 0.35 and 1.76 for predicting no change", "least_change_taken_as_resolved": "0.95 eV"}, "conduction offset": {"bar": "missed, with a mean error in a change of 0.70 eV, against a bar of 0.35 and 1.42 for predicting no change", "least_change_taken_as_resolved": "0.95 eV"}}}, "known_limit": "Our DFT code often warns that a k-mesh, which is shifted off Γ, lacks the crystal's symmetry. For 107 bulk crystals with that warning, the HSE06 gaps were within 0.1 eV of VASP's. Its effect on the slabs is untested.", "warnings": ["Nothing tests how far the two crystals would react in time, or whether this interface could be grown. Other faces, endings or oxygen contents can give very different values."], "caution": "Some of these results are doubtful; see the notes after them.", "substrate": {"formula": "RuSi", "space_group": "P2_13", "lattice_lengths_A": [4.701, 4.701, 4.701], "face": "(100)", "cells_in_the_ending": 1, "outer_planes_before_relaxing": "RuSi, RuSi at 1.1 Å, RuSi at 2.4 Å", "on_the_relaxed_bare_face": "each element's outermost atom lies at a depth of 0.0 Å for Ru and 0.0 Å for Si", "hse06_gap_eV": 0.7, "r2scan_rvv10_gap_without_spin_orbit_coupling_eV": 0.3, "spin_orbit_coupling_included": true, "bare_ionisation_energy_eV": 4.96, "bare_electron_affinity_eV": 4.26}, "film": {"formula": "LiI", "space_group": "Fm-3m", "lattice_lengths_A": [5.97, 5.97, 5.97], "face": "(100)", "cells_in_the_ending": 1, "outer_planes_before_relaxing": "LiI, LiI at 3.0 Å", "on_the_relaxed_bare_face": "each element's outermost atom lies at a depth of 0.0 Å for I and 0.3 Å for Li", "note": "The lattice lengths are the unstrained crystal's, and the bare levels the strained film's.", "hse06_gap_eV": 4.96, "r2scan_rvv10_gap_without_spin_orbit_coupling_eV": 4.96, "spin_orbit_coupling_included": true, "bare_ionisation_energy_eV": 6.11, "bare_electron_affinity_eV": 1.15}, "fit": "5 cells of LiI(100) on 4 of RuSi(100), with [031] along [010], in 88.4 Å² and 230 atoms; the film is strained by −0.4% and −0.4% in the plane and +0.5% along its normal", "values": {"valence_offset_eV": -1.62, "conduction_offset_eV": 2.65, "work_of_separation_J_per_m2": 0.69, "shortest_distance_across_A": 2.75, "interface_dipole_eV": -0.46, "alignment": "straddling (type I), with the lower conduction edge in RuSi and the higher valence edge in RuSi"}, "standard_errors": {}, "definitions": {"valence_offset_eV": "The film's valence edge less the substrate's.", "conduction_offset_eV": "The film's conduction edge less the substrate's.", "work_of_separation_J_per_m2": "The energy to part the interface into two relaxed slabs, with the film still strained.", "shortest_distance_across_A": "The shortest distance between an atom of the substrate and one of the film.", "interface_dipole_eV": "How far joining raises the film's levels against the substrate's, from where a common vacuum level puts them."}, "search": ["the learned potential PET-MAD, with D3's dispersion, relaxed 32 placings, and has a work of separation of 0.79 J/m² for this one", "RuSi ends, before relaxing and in one cell of its face, in RuSi, RuSi at 1.1 Å, RuSi at 2.4 Å", "LiI ends, before relaxing and in one cell of its face, in LiI, LiI at 3.0 Å"], "other_endings": [], "bonding": "shortest distance across 2.75 Å (Li–Si, the film's atom first); contacts within 1.17 times their covalent radii and 0.7 Å of both atoms' shortest: Li–Si 1.1 per nm² at 2.75 Å, I–Ru 4.5 per nm² at 2.77–2.81 Å, Li–Ru 4.5 per nm² at 2.81–3.11 Å", "structure": {"cell_A": [[9.402, 0.0, 0.0], [0.0, 9.402, 0.0], [0.0, 0.0, 56.0]], "symbols": "Ru Si Si Ru Ru Si Si Ru Ru Si Si Ru Ru Si Si Ru Ru Si Si Ru Ru Si Si Ru Ru Si Si Ru Ru Si Si Ru Ru Si Si Ru Ru Si Si Ru Ru Si Si Ru Ru Si Si Ru Ru Si Si Ru Ru Si Si Ru Ru Si Si Ru Ru Si Si Ru Ru Si Si Ru Ru Si Si Ru Ru Si Si Ru Ru Si Si Ru Ru Si Si Ru Ru Si Si Ru Ru Si Si Ru Ru Si Si Ru Ru Si Si Ru Ru Si Si Ru Ru Si Si Ru Ru Si Si Ru Ru Si Si Ru Ru Si Si Ru Ru Si Si Ru Ru Si Si Ru Ru Si Si Ru Ru Si Si Ru Ru Si Si Ru Ru Si Si Ru Ru Si Si Ru Ru Si Si Ru Ru Si Si Ru Ru Si Si Ru Li I Li I Li I Li I Li I Li I Li I Li I Li I Li I Li I Li I Li I Li I Li I Li I Li I Li I Li I Li I Li I Li I Li I Li I Li I Li I Li I Li I Li I Li I Li I Li I Li I Li I Li I", "substrate_atoms": 160, "positions_from_the_learned_potential_A": [[0.49, 2.01, 6.73], [2.88, 2.8, 6.76], [0.42, 4.34, 7.46], [2.85, 0.48, 7.62], [1.84, 2.91, 8.95], [4.28, 1.94, 8.95], [1.95, 0.43, 9.83], [4.15, 4.15, 9.97], [0.55, 1.79, 11.19], [2.77, 2.77, 11.34], [0.41, 4.29, 12.16], [2.92, 0.56, 12.31], [1.79, 2.92, 13.53], [4.29, 1.94, 13.68], [1.94, 0.41, 14.51], [4.14, 4.14, 14.66], [0.56, 1.79, 15.88], [2.76, 2.76, 16.03], [0.41, 4.29, 16.86], [2.92, 0.56, 17.01], [1.79, 2.92, 18.23], [4.29, 1.94, 18.39], [1.94, 0.41, 19.21], [4.14, 4.14, 19.36], [0.56, 1.79, 20.58], [2.76, 2.76, 20.74], [0.41, 4.29, 21.56], [2.92, 0.56, 21.71], [1.79, 2.92, 22.93], [4.29, 1.94, 23.09], [1.93, 0.41, 23.91], [4.15, 4.14, 24.06], [0.54, 1.79, 25.28], [2.74, 2.79, 25.41], [0.41, 4.29, 26.32], [2.85, 0.57, 26.29], [1.87, 2.85, 27.62], [4.27, 2.04, 27.8], [1.69, 0.49, 28.42], [4.23, 4.41, 28.61], [0.49, 6.71, 6.73], [2.88, 7.5, 6.76], [0.42, 9.04, 7.46], [2.85, 5.18, 7.62], [1.84, 7.62, 8.95], [4.28, 6.64, 8.95], [1.95, 5.13, 9.83], [4.15, 8.85, 9.97], [0.55, 6.49, 11.19], [2.77, 7.47, 11.34], [0.41, 8.99, 12.16], [2.92, 5.27, 12.31], [1.79, 7.62, 13.53], [4.29, 6.64, 13.68], [1.94, 5.11, 14.51], [4.14, 8.84, 14.66], [0.56, 6.49, 15.88], [2.76, 7.46, 16.03], [0.41, 8.99, 16.86], [2.92, 5.27, 17.01], [1.79, 7.62, 18.23], [4.29, 6.64, 18.39], [1.94, 5.11, 19.21], [4.14, 8.84, 19.36], [0.56, 6.49, 20.58], [2.76, 7.46, 20.74], [0.41, 8.99, 21.56], [2.92, 5.27, 21.71], [1.79, 7.62, 22.93], [4.29, 6.64, 23.09], [1.93, 5.12, 23.9], [4.15, 8.84, 24.06], [0.56, 6.49, 25.28], [2.73, 7.5, 25.42], [0.36, 8.96, 26.32], [2.89, 5.29, 26.31], [1.83, 7.56, 27.63], [4.23, 6.74, 27.83], [1.82, 5.19, 28.47], [4.12, 9.14, 28.6], [5.19, 2.01, 6.73], [7.59, 2.8, 6.76], [5.12, 4.34, 7.46], [7.55, 0.48, 7.62], [6.54, 2.91, 8.95], [8.98, 1.94, 8.95], [6.65, 0.43, 9.83], [8.85, 4.15, 9.97], [5.25, 1.79, 11.19], [7.47, 2.77, 11.34], [5.11, 4.29, 12.16], [7.62, 0.56, 12.31], [6.49, 2.92, 13.53], [8.99, 1.94, 13.68], [6.64, 0.41, 14.51], [8.84, 4.14, 14.66], [5.27, 1.79, 15.88], [7.46, 2.76, 16.03], [5.11, 4.29, 16.86], [7.62, 0.56, 17.01], [6.49, 2.92, 18.23], [8.99, 1.94, 18.39], [6.64, 0.41, 19.21], [8.84, 4.14, 19.36], [5.27, 1.79, 20.58], [7.46, 2.76, 20.74], [5.11, 4.29, 21.56], [7.62, 0.56, 21.71], [6.49, 2.92, 22.93], [8.99, 1.94, 23.09], [6.63, 0.41, 23.9], [8.86, 4.14, 24.06], [5.24, 1.79, 25.27], [7.44, 2.79, 25.4], [5.11, 4.3, 26.32], [7.55, 0.57, 26.28], [6.55, 2.85, 27.61], [9.0, 1.95, 27.77], [6.43, 0.5, 28.38], [8.9, 4.29, 28.6], [5.19, 6.71, 6.73], [7.59, 7.5, 6.76], [5.12, 9.04, 7.46], [7.55, 5.18, 7.62], [6.54, 7.62, 8.95], [8.98, 6.64, 8.95], [6.65, 5.13, 9.83], [8.85, 8.85, 9.97], [5.25, 6.49, 11.19], [7.47, 7.47, 11.34], [5.11, 8.99, 12.16], [7.62, 5.27, 12.31], [6.49, 7.62, 13.53], [8.99, 6.64, 13.68], [6.64, 5.11, 14.51], [8.84, 8.84, 14.66], [5.27, 6.49, 15.88], [7.46, 7.46, 16.03], [5.11, 8.99, 16.86], [7.62, 5.27, 17.01], [6.49, 7.62, 18.23], [8.99, 6.64, 18.39], [6.64, 5.11, 19.21], [8.84, 8.84, 19.36], [5.27, 6.49, 20.58], [7.46, 7.46, 20.74], [5.11, 8.99, 21.56], [7.62, 5.27, 21.71], [6.49, 7.62, 22.93], [8.99, 6.64, 23.09], [6.64, 5.12, 23.9], [8.85, 8.84, 24.06], [5.26, 6.49, 25.27], [7.44, 7.5, 25.42], [5.07, 8.98, 26.31], [7.6, 5.3, 26.31], [6.5, 7.54, 27.62], [8.99, 6.65, 27.88], [6.6, 5.18, 28.46], [8.78, 9.03, 28.61], [6.59, 1.73, 49.0], [5.65, 4.55, 49.27], [5.66, 4.54, 46.33], [6.59, 1.73, 46.2], [6.58, 1.73, 43.27], [5.64, 4.55, 43.27], [5.64, 4.55, 40.27], [6.58, 1.73, 40.27], [6.58, 1.73, 37.27], [5.64, 4.55, 37.27], [5.57, 4.59, 34.47], [6.59, 1.75, 34.19], [6.58, 1.69, 31.18], [5.18, 4.28, 31.19], [8.47, 5.49, 49.0], [7.53, 8.32, 49.27], [7.54, 8.31, 46.33], [8.47, 5.49, 46.2], [8.46, 5.49, 43.27], [7.52, 8.31, 43.27], [7.52, 8.31, 40.27], [8.46, 5.49, 40.27], [8.46, 5.49, 37.27], [7.52, 8.31, 37.27], [7.57, 8.31, 34.45], [8.38, 5.5, 34.26], [8.66, 5.79, 30.97], [7.88, 8.46, 31.2], [2.83, 3.61, 49.0], [1.89, 6.43, 49.27], [1.9, 6.43, 46.33], [2.83, 3.61, 46.2], [2.82, 3.61, 43.27], [1.88, 6.43, 43.27], [1.88, 6.43, 40.27], [2.82, 3.61, 40.27], [2.82, 3.61, 37.27], [1.88, 6.43, 37.27], [1.95, 6.39, 34.42], [2.8, 3.53, 34.3], [2.46, 3.67, 30.73], [1.89, 6.42, 31.64], [4.71, 7.37, 49.0], [3.77, 0.79, 49.27], [3.78, 0.78, 46.33], [4.71, 7.37, 46.2], [4.7, 7.37, 43.27], [3.76, 0.79, 43.27], [3.76, 0.79, 40.27], [4.7, 7.37, 40.27], [4.7, 7.37, 37.27], [3.76, 0.79, 37.27], [3.76, 0.73, 34.46], [4.78, 7.36, 34.33], [4.41, 6.99, 30.56], [3.98, 0.4, 31.26], [0.95, 9.25, 49.0], [0.01, 2.67, 49.27], [0.02, 2.66, 46.33], [0.95, 9.26, 46.2], [0.94, 9.25, 43.27], [0.0, 2.67, 43.27], [0.0, 2.67, 40.27], [0.94, 9.25, 40.27], [0.94, 9.25, 37.27], [0.0, 2.67, 37.27], [0.0, 2.75, 34.45], [0.95, 9.34, 34.25], [1.2, 9.03, 31.11], [9.15, 3.05, 31.07]], "relaxed_positions_A": [[0.49, 2.01, 6.73], [2.88, 2.8, 6.76], [0.42, 4.34, 7.46], [2.85, 0.48, 7.62], [1.84, 2.91, 8.95], [4.28, 1.94, 8.95], [1.95, 0.43, 9.83], [4.15, 4.15, 9.97], [0.55, 1.79, 11.19], [2.77, 2.77, 11.34], [0.41, 4.29, 12.16], [2.92, 0.56, 12.31], [1.79, 2.92, 13.53], [4.29, 1.94, 13.68], [1.94, 0.41, 14.51], [4.14, 4.14, 14.66], [0.56, 1.79, 15.88], [2.76, 2.76, 16.03], [0.41, 4.29, 16.86], [2.92, 0.56, 17.01], [1.79, 2.92, 18.23], [4.29, 1.94, 18.39], [1.94, 0.41, 19.21], [4.14, 4.14, 19.36], [0.56, 1.79, 20.58], [2.76, 2.76, 20.74], [0.41, 4.29, 21.56], [2.92, 0.56, 21.71], [1.79, 2.92, 22.93], [4.29, 1.94, 23.09], [1.93, 0.41, 23.92], [4.15, 4.14, 24.05], [0.54, 1.8, 25.27], [2.75, 2.8, 25.42], [0.43, 4.3, 26.32], [2.86, 0.57, 26.3], [1.84, 2.83, 27.61], [4.24, 2.04, 27.79], [1.75, 0.46, 28.47], [4.25, 4.43, 28.63], [0.49, 6.71, 6.73], [2.88, 7.5, 6.76], [0.42, 9.04, 7.46], [2.85, 5.18, 7.62], [1.84, 7.62, 8.95], [4.28, 6.64, 8.95], [1.95, 5.13, 9.83], [4.15, 8.85, 9.97], [0.55, 6.49, 11.19], [2.77, 7.47, 11.34], [0.41, 8.99, 12.16], [2.92, 5.27, 12.31], [1.79, 7.62, 13.53], [4.29, 6.64, 13.68], [1.94, 5.11, 14.51], [4.14, 8.84, 14.66], [0.56, 6.49, 15.88], [2.76, 7.46, 16.03], [0.41, 8.99, 16.86], [2.92, 5.27, 17.01], [1.79, 7.62, 18.23], [4.29, 6.64, 18.39], [1.94, 5.11, 19.21], [4.14, 8.84, 19.36], [0.56, 6.49, 20.58], [2.76, 7.46, 20.74], [0.41, 8.99, 21.56], [2.92, 5.27, 21.71], [1.79, 7.62, 22.93], [4.29, 6.64, 23.09], [1.94, 5.11, 23.92], [4.15, 8.84, 24.05], [0.56, 6.49, 25.26], [2.73, 7.51, 25.43], [0.4, 8.99, 26.31], [2.89, 5.29, 26.31], [1.79, 7.54, 27.62], [4.2, 6.75, 27.82], [1.84, 5.16, 28.48], [4.15, 9.11, 28.62], [5.19, 2.01, 6.73], [7.59, 2.8, 6.76], [5.12, 4.34, 7.46], [7.55, 0.48, 7.62], [6.54, 2.91, 8.95], [8.98, 1.94, 8.95], [6.65, 0.43, 9.83], [8.85, 4.15, 9.97], [5.25, 1.79, 11.19], [7.47, 2.77, 11.34], [5.11, 4.29, 12.16], [7.62, 0.56, 12.31], [6.49, 2.92, 13.53], [8.99, 1.94, 13.68], [6.64, 0.41, 14.51], [8.84, 4.14, 14.66], [5.27, 1.79, 15.88], [7.46, 2.76, 16.03], [5.11, 4.29, 16.86], [7.62, 0.56, 17.01], [6.49, 2.92, 18.23], [8.99, 1.94, 18.39], [6.64, 0.41, 19.21], [8.84, 4.14, 19.36], [5.27, 1.79, 20.58], [7.46, 2.76, 20.74], [5.11, 4.29, 21.56], [7.62, 0.56, 21.71], [6.49, 2.92, 22.93], [8.99, 1.94, 23.09], [6.63, 0.41, 23.92], [8.85, 4.14, 24.05], [5.24, 1.79, 25.26], [7.45, 2.78, 25.42], [5.13, 4.32, 26.33], [7.58, 0.56, 26.3], [6.52, 2.83, 27.6], [8.99, 1.93, 27.81], [6.49, 0.43, 28.43], [8.91, 4.28, 28.65], [5.19, 6.71, 6.73], [7.59, 7.5, 6.76], [5.12, 9.04, 7.46], [7.55, 5.18, 7.62], [6.54, 7.62, 8.95], [8.98, 6.64, 8.95], [6.65, 5.13, 9.83], [8.85, 8.85, 9.97], [5.25, 6.49, 11.19], [7.47, 7.47, 11.34], [5.11, 8.99, 12.16], [7.62, 5.27, 12.31], [6.49, 7.62, 13.53], [8.99, 6.64, 13.68], [6.64, 5.11, 14.51], [8.84, 8.84, 14.66], [5.27, 6.49, 15.88], [7.46, 7.46, 16.03], [5.11, 8.99, 16.86], [7.62, 5.27, 17.01], [6.49, 7.62, 18.23], [8.99, 6.64, 18.39], [6.64, 5.11, 19.21], [8.84, 8.84, 19.36], [5.27, 6.49, 20.58], [7.46, 7.46, 20.74], [5.11, 8.99, 21.56], [7.62, 5.27, 21.71], [6.49, 7.62, 22.93], [8.99, 6.64, 23.09], [6.64, 5.11, 23.92], [8.85, 8.83, 24.05], [5.26, 6.49, 25.26], [7.45, 7.49, 25.44], [5.1, 9.0, 26.31], [7.61, 5.28, 26.32], [6.48, 7.51, 27.62], [8.97, 6.63, 27.91], [6.65, 5.1, 28.49], [8.81, 9.02, 28.66], [6.58, 1.73, 49.19], [5.64, 4.56, 49.46], [5.65, 4.55, 46.53], [6.58, 1.74, 46.4], [6.58, 1.74, 43.47], [5.63, 4.56, 43.47], [5.63, 4.56, 40.47], [6.58, 1.74, 40.47], [6.58, 1.74, 37.47], [5.63, 4.56, 37.47], [5.57, 4.6, 34.61], [6.58, 1.75, 34.35], [6.58, 1.73, 31.4], [5.06, 4.19, 31.28], [8.46, 5.5, 49.19], [7.52, 8.32, 49.46], [7.53, 8.31, 46.53], [8.46, 5.5, 46.4], [8.46, 5.5, 43.47], [7.52, 8.32, 43.47], [7.52, 8.32, 40.47], [8.46, 5.5, 40.47], [8.46, 5.5, 37.47], [7.52, 8.32, 37.47], [7.57, 8.3, 34.58], [8.38, 5.51, 34.46], [8.67, 5.85, 30.97], [7.92, 8.51, 31.28], [2.82, 3.61, 49.19], [1.88, 6.44, 49.46], [1.89, 6.43, 46.53], [2.82, 3.62, 46.4], [2.81, 3.62, 43.47], [1.87, 6.44, 43.47], [1.87, 6.44, 40.47], [2.81, 3.62, 40.47], [2.81, 3.62, 37.47], [1.87, 6.44, 37.47], [1.91, 6.4, 34.56], [2.8, 3.55, 34.53], [2.37, 3.61, 30.69], [1.88, 6.37, 31.77], [4.7, 7.38, 49.19], [3.76, 0.8, 49.46], [3.77, 0.79, 46.53], [4.7, 7.38, 46.4], [4.69, 7.38, 43.47], [3.75, 0.8, 43.47], [3.75, 0.8, 40.47], [4.69, 7.38, 40.47], [4.69, 7.38, 37.47], [3.75, 0.8, 37.47], [3.75, 0.75, 34.6], [4.76, 7.37, 34.5], [4.39, 6.94, 30.67], [4.0, 0.34, 31.31], [0.94, 9.26, 49.19], [-0.0, 2.68, 49.46], [0.01, 2.67, 46.53], [0.94, 9.26, 46.4], [0.93, 9.26, 43.47], [-0.01, 2.68, 43.47], [-0.01, 2.68, 40.47], [0.93, 9.26, 40.47], [0.93, 9.26, 37.47], [-0.01, 2.68, 37.47], [0.02, 2.76, 34.58], [0.95, 9.34, 34.44], [1.25, 8.96, 31.17], [9.08, 3.09, 31.19]], "largest_force_eV_per_A": 0.056}, "notes_on_the_results": {"warnings": ["Alone, the slab of RuSi has states deep in its gap, as a face that isn't fully reconstructed does. Its bare levels, the dipole and the work may therefore be far from a real surface's, and so may the line-up where the crystals hardly bond.", "The joined cell has next to no gap in r²SCAN, so the offsets depend on how the states there are filled."]}, "run_times": ["structure search with the learned potential PET-MAD and D3 (230 atoms): 366 s on 16 vCPUs (AMD EPYC).", "r²SCAN+rVV10 potentials and edges of a bulk crystal in our DFT code, 2 runs (2 to 8 atoms): 4 to 6 s each on 16 vCPUs (AMD EPYC).", "HSE06 band edges of a bulk crystal in our DFT code, 2 runs (2 to 8 atoms): 6 to 9 s each on 16 vCPUs (AMD EPYC).", "r²SCAN+rVV10 relaxation of a slab in our DFT code, 3 runs (70 to 230 atoms): 31 to 627 s each on 16 vCPUs (AMD EPYC).", "r²SCAN+rVV10 single point of a slab in our DFT code, 3 runs (70 to 230 atoms): 22 to 167 s each on 16 vCPUs (AMD EPYC)."]}